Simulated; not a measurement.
{"material": "F-43m InSb(110) on P4/nmm NdSF(001)", "family": "junctions of semiconductors and insulators", "design": {"substrate": "NdSF", "film": "InSb", "fit": 1}, "method": "One abrupt interface between two stoichiometric slabs in vacuum, at 0 K, with the film strained to the substrate. Indices are on the axes of each space group's standard setting. Each crystal was relaxed beforehand in r²SCAN+rVV10 in VASP. The learned potential PET-MAD ranked its faces and endings, and with D3 chose the arrangement, and but for magnetic metals and some other magnets set the film's thinning and inner displacements and each slab's far face, which DFT holds as they are. r²SCAN+rVV10 in our DFT code (PAW, 480 eV, dipole correction) relaxed up to 6 Å on each side of the interface, and the same atoms of each slab alone, for up to three pairs of endings. The values are those of the pair with the highest work of separation less the cost of its two cuts, which is the potential's less what the bare slabs gain in DFT. Band edges are those of the unstrained bulk crystals in HSE06, plus any spin–orbit shift from r²SCAN in VASP, lined up by the atoms' potentials in each slab's middle, and followed to the interface along any field there.", "check_against_measurements": {"summary": "The valence offsets were compared with published measurements on 103 pairs, whatever face was measured, and the conduction offsets on 40, many of them derived from measured gaps. They were 0.91 and 0.93 eV off (root mean square). Half of the valence offsets were within 0.38 eV, but 19 missed by over 1 eV, and the worst by 3.9 eV. Sorted afterwards, those with a face that is said to be made neutral by a partly filled plane, or with a warning of a field, did no better than predicting no change, and those with a gap of over 6 eV were about 1.2 eV off. The work and the dipole are unchecked. About a fifth of the library was added after this comparison: most of its magnets, ordered alloys and semimetals, every crystal of over 24 atoms, and those with Pr, Nd or a noble gas.", "properties": {"valence offset": {"bar": "missed, with a mean error in a change of 0.92 eV, against a bar of 0.35 and 1.76 for predicting no change", "least_change_taken_as_resolved": "0.95 eV"}, "conduction offset": {"bar": "missed, with a mean error in a change of 0.70 eV, against a bar of 0.35 and 1.42 for predicting no change", "least_change_taken_as_resolved": "0.95 eV"}}}, "known_limit": "Our DFT code often warns that a k-mesh, which is shifted off Γ, lacks the crystal's symmetry. For 107 bulk crystals with that warning, the HSE06 gaps were within 0.1 eV of VASP's. Its effect on the slabs is untested.", "warnings": ["The 4f electrons of Nd are held in the core, as for a trivalent atom, by pslibrary's PAW files with an added f projector that was set by agreement with VASP.", "In real NdSF, 4f levels can lie inside this gap, which may then be narrower, and neither code has them.", "Nothing tests how far the two crystals would react in time, or whether this interface could be grown. Other faces, endings or oxygen contents can give very different values."], "caution": "Some of these results are doubtful; see the notes after them.", "substrate": {"formula": "NdSF", "space_group": "P4/nmm", "lattice_lengths_A": [3.932, 3.932, 6.899], "face": "(001)", "cells_in_the_ending": 1, "outer_planes_before_relaxing": "S, Nd at 0.9 Å, F₂ at 2.4 Å", "on_the_relaxed_bare_face": "each element's outermost atom lies at a depth of 0.0 Å for S, 0.9 Å for Nd and 2.5 Å for F", "hse06_gap_eV": 2.05, "r2scan_rvv10_gap_without_spin_orbit_coupling_eV": 1.61, "spin_orbit_coupling_included": true, "bare_ionisation_energy_eV": 6.93, "bare_electron_affinity_eV": 4.88}, "film": {"formula": "InSb", "space_group": "F-43m", "lattice_lengths_A": [6.528, 6.528, 6.528], "face": "(110)", "cells_in_the_ending": 1, "outer_planes_before_relaxing": "InSb, InSb at 2.3 Å", "on_the_relaxed_bare_face": "each element's outermost atom lies at a depth of 0.0 Å for Sb and 0.8 Å for In", "note": "The lattice lengths are the unstrained crystal's, and the bare levels the strained film's.", "hse06_gap_eV": 0.09, "r2scan_rvv10_gap_without_spin_orbit_coupling_eV": 0.09, "spin_orbit_coupling_included": true, "bare_ionisation_energy_eV": 4.63, "bare_electron_affinity_eV": 4.54}, "fit": "3 cells of InSb(110) on 6 of NdSF(001), with [1-1-2] along [100], in 92.8 Å² and 168 atoms; the film is strained by +4.3% and −1.6% in the plane and −0.7% along its normal", "values": {"valence_offset_eV": 1.87, "conduction_offset_eV": -0.09, "work_of_separation_J_per_m2": 0.31, "shortest_distance_across_A": 3.43, "interface_dipole_eV": -0.43, "alignment": "between types I and II, as the two conduction edges are nearly level"}, "standard_errors": {}, "definitions": {"valence_offset_eV": "The film's valence edge less the substrate's.", "conduction_offset_eV": "The film's conduction edge less the substrate's.", "work_of_separation_J_per_m2": "The energy to part the interface into two relaxed slabs, with the film still strained.", "shortest_distance_across_A": "The shortest distance between an atom of the substrate and one of the film.", "interface_dipole_eV": "How far joining raises the film's levels against the substrate's, from where a common vacuum level puts them."}, "search": ["the learned potential PET-MAD, with D3's dispersion, relaxed 32 placings, and has a work of separation of 0.32 J/m² for this one", "NdSF ends, before relaxing and in one cell of its face, in S, Nd at 0.9 Å, F₂ at 2.4 Å", "InSb ends, before relaxing and in one cell of its face, in InSb, InSb at 2.3 Å", "the potential has no spin, and was given La in place of Nd"], "other_endings": [], "bonding": "shortest distance across 3.43 Å (In–S, the film's atom first); contacts within 1.17 times their covalent radii and 0.7 Å of both atoms' shortest: Sb–Nd 3.2 per nm² at 3.48–3.75 Å", "structure": {"cell_A": [[7.864, 0.0, 0.0], [0.0, 11.796, 0.0], [0.0, 0.0, 56.0]], "symbols": "S Nd F F Nd S S Nd F F Nd S S Nd F F Nd S S Nd F F Nd S S Nd F F Nd S S Nd F F Nd S S Nd F F Nd S S Nd F F Nd S S Nd F F Nd S S Nd F F Nd S S Nd F F Nd S S Nd F F Nd S S Nd F F Nd S S Nd F F Nd S S Nd F F Nd S S Nd F F Nd S S Nd F F Nd S S Nd F F Nd S In Sb In Sb In Sb In Sb In Sb In Sb In Sb In Sb In Sb In Sb In Sb In Sb In Sb In Sb In Sb In Sb In Sb In Sb In Sb In Sb In Sb In Sb In Sb In Sb In Sb In Sb In Sb In Sb In Sb In Sb", "substrate_atoms": 108, "positions_from_the_learned_potential_A": [[1.97, 11.8, 6.6], [0.01, 1.96, 7.55], [0.01, 11.79, 9.21], [1.97, 1.96, 9.21], [1.97, 11.79, 10.85], [0.0, 1.97, 11.74], [1.97, 0.0, 13.8], [0.0, 1.97, 14.65], [0.0, 0.0, 16.22], [1.97, 1.97, 16.22], [1.97, 0.0, 17.79], [0.0, 1.97, 18.64], [1.97, 0.0, 20.7], [7.86, 1.97, 21.59], [0.0, 11.77, 23.2], [1.98, 1.99, 23.23], [1.96, 11.79, 24.79], [7.85, 1.91, 25.72], [1.97, 3.93, 6.6], [0.01, 5.89, 7.55], [0.01, 3.93, 9.21], [1.97, 5.89, 9.21], [1.97, 3.93, 10.85], [0.0, 5.9, 11.74], [1.97, 3.93, 13.8], [0.0, 5.9, 14.65], [0.0, 3.93, 16.22], [1.97, 5.9, 16.22], [1.97, 3.93, 17.79], [0.0, 5.9, 18.64], [1.97, 3.93, 20.7], [0.01, 5.9, 21.59], [0.01, 3.97, 23.29], [1.94, 5.89, 23.29], [1.96, 3.91, 24.97], [7.83, 6.04, 25.98], [1.97, 7.86, 6.6], [0.01, 9.82, 7.55], [0.01, 7.86, 9.21], [1.97, 9.83, 9.21], [1.97, 7.86, 10.85], [0.0, 9.83, 11.74], [1.97, 7.86, 13.8], [0.0, 9.83, 14.65], [0.0, 7.86, 16.22], [1.97, 9.83, 16.22], [1.97, 7.86, 17.79], [0.0, 9.83, 18.64], [1.97, 7.86, 20.7], [7.86, 9.82, 21.58], [7.86, 7.84, 23.25], [1.97, 9.81, 23.21], [1.98, 7.87, 24.91], [0.04, 9.81, 25.82], [5.9, 11.8, 6.6], [3.94, 1.96, 7.55], [3.94, 11.79, 9.21], [5.9, 1.96, 9.21], [5.9, 11.79, 10.85], [3.93, 1.97, 11.74], [5.9, 0.0, 13.8], [3.93, 1.97, 14.65], [3.93, 0.0, 16.22], [5.9, 1.97, 16.22], [5.9, 0.0, 17.79], [3.93, 1.97, 18.64], [5.9, 0.0, 20.7], [3.93, 1.97, 21.58], [3.93, 0.02, 23.21], [5.89, 1.97, 23.22], [5.91, 11.78, 24.91], [3.94, 1.99, 25.85], [5.9, 3.93, 6.6], [3.94, 5.89, 7.55], [3.94, 3.93, 9.21], [5.9, 5.89, 9.21], [5.9, 3.93, 10.85], [3.93, 5.9, 11.74], [5.9, 3.93, 13.8], [3.93, 5.9, 14.65], [3.93, 3.93, 16.22], [5.9, 5.9, 16.22], [5.9, 3.93, 17.79], [3.93, 5.9, 18.64], [5.9, 3.93, 20.7], [3.92, 5.89, 21.6], [3.93, 3.91, 23.22], [5.93, 5.9, 23.26], [5.87, 3.91, 24.83], [3.97, 5.81, 25.78], [5.9, 7.86, 6.6], [3.94, 9.82, 7.55], [3.94, 7.86, 9.21], [5.9, 9.83, 9.21], [5.9, 7.86, 10.85], [3.93, 9.83, 11.74], [5.9, 7.86, 13.8], [3.93, 9.83, 14.65], [3.93, 7.86, 16.22], [5.9, 9.83, 16.22], [5.9, 7.86, 17.79], [3.93, 9.83, 18.64], [5.9, 7.86, 20.7], [3.94, 9.83, 21.58], [3.94, 7.85, 23.25], [5.91, 9.82, 23.24], [5.89, 7.89, 24.88], [3.91, 9.88, 25.75], [4.82, 6.46, 48.6], [4.61, 3.75, 49.4], [0.47, 6.78, 46.93], [3.1, 7.82, 46.85], [4.44, 6.75, 44.58], [4.45, 3.86, 44.58], [0.51, 6.75, 42.29], [3.14, 7.79, 42.29], [4.44, 6.75, 40.0], [4.45, 3.86, 40.0], [0.51, 6.75, 37.71], [3.14, 7.79, 37.71], [4.44, 6.75, 35.42], [4.45, 3.86, 35.42], [0.51, 6.75, 33.13], [3.14, 7.79, 33.13], [4.38, 6.8, 30.77], [4.45, 3.92, 30.87], [0.71, 6.48, 28.75], [3.21, 7.81, 28.39], [7.44, 10.39, 48.6], [7.23, 7.68, 49.4], [3.09, 10.71, 46.93], [5.72, 11.75, 46.85], [7.06, 10.68, 44.58], [7.07, 7.79, 44.58], [3.13, 10.68, 42.29], [5.76, 11.72, 42.29], [7.06, 10.68, 40.0], [7.07, 7.79, 40.0], [3.13, 10.68, 37.71], [5.76, 11.72, 37.71], [7.06, 10.68, 35.42], [7.07, 7.79, 35.42], [3.13, 10.68, 33.13], [5.76, 11.72, 33.13], [7.02, 10.65, 30.78], [7.05, 7.77, 30.79], [3.41, 10.51, 29.13], [5.86, 11.67, 28.41], [2.2, 2.53, 48.6], [1.99, 11.62, 49.4], [5.71, 2.85, 46.93], [0.48, 3.89, 46.85], [1.82, 2.82, 44.58], [1.82, 11.72, 44.58], [5.75, 2.82, 42.29], [0.51, 3.86, 42.29], [1.82, 2.82, 40.0], [1.82, 11.72, 40.0], [5.75, 2.82, 37.71], [0.51, 3.86, 37.71], [1.82, 2.82, 35.42], [1.82, 11.72, 35.42], [5.75, 2.82, 33.13], [0.51, 3.86, 33.13], [1.85, 2.84, 30.86], [1.74, 11.79, 30.94], [6.11, 2.59, 29.06], [0.78, 3.71, 28.43]], "relaxed_positions_A": [[1.97, 11.8, 6.6], [0.01, 1.96, 7.55], [0.01, 11.79, 9.21], [1.97, 1.96, 9.21], [1.97, 11.79, 10.85], [0.0, 1.97, 11.74], [1.97, 0.0, 13.8], [0.0, 1.97, 14.65], [0.0, 0.0, 16.22], [1.97, 1.97, 16.22], [1.97, 0.0, 17.79], [0.0, 1.97, 18.64], [1.97, 0.0, 20.7], [7.86, 1.96, 21.56], [0.0, 11.77, 23.1], [1.97, 1.98, 23.12], [1.96, 11.79, 24.63], [7.85, 1.91, 25.55], [1.97, 3.93, 6.6], [0.01, 5.89, 7.55], [0.01, 3.93, 9.21], [1.97, 5.89, 9.21], [1.97, 3.93, 10.85], [0.0, 5.9, 11.74], [1.97, 3.93, 13.8], [0.0, 5.9, 14.65], [0.0, 3.93, 16.22], [1.97, 5.9, 16.22], [1.97, 3.93, 17.79], [0.0, 5.9, 18.64], [1.97, 3.93, 20.7], [0.01, 5.9, 21.55], [0.01, 3.95, 23.14], [1.95, 5.89, 23.16], [1.96, 3.92, 24.78], [7.82, 5.98, 25.66], [1.97, 7.86, 6.6], [0.01, 9.82, 7.55], [0.01, 7.86, 9.21], [1.97, 9.83, 9.21], [1.97, 7.86, 10.85], [0.0, 9.83, 11.74], [1.97, 7.86, 13.8], [0.0, 9.83, 14.65], [0.0, 7.86, 16.22], [1.97, 9.83, 16.22], [1.97, 7.86, 17.79], [0.0, 9.83, 18.64], [1.97, 7.86, 20.7], [7.86, 9.82, 21.55], [7.87, 7.86, 23.12], [1.97, 9.82, 23.11], [1.98, 7.86, 24.73], [0.04, 9.79, 25.63], [5.9, 11.8, 6.6], [3.94, 1.96, 7.55], [3.94, 11.79, 9.21], [5.9, 1.96, 9.21], [5.9, 11.79, 10.85], [3.93, 1.97, 11.74], [5.9, 0.0, 13.8], [3.93, 1.97, 14.65], [3.93, 0.0, 16.22], [5.9, 1.97, 16.22], [5.9, 0.0, 17.79], [3.93, 1.97, 18.64], [5.9, 0.0, 20.7], [3.93, 1.96, 21.55], [3.93, 0.01, 23.11], [5.88, 1.96, 23.11], [5.91, 11.78, 24.76], [3.93, 1.99, 25.67], [5.9, 3.93, 6.6], [3.94, 5.89, 7.55], [3.94, 3.93, 9.21], [5.9, 5.89, 9.21], [5.9, 3.93, 10.85], [3.93, 5.9, 11.74], [5.9, 3.93, 13.8], [3.93, 5.9, 14.65], [3.93, 3.93, 16.22], [5.9, 5.9, 16.22], [5.9, 3.93, 17.79], [3.93, 5.9, 18.64], [5.9, 3.93, 20.7], [3.92, 5.89, 21.56], [3.93, 3.91, 23.1], [5.92, 5.9, 23.11], [5.88, 3.91, 24.63], [3.98, 5.82, 25.57], [5.9, 7.86, 6.6], [3.94, 9.82, 7.55], [3.94, 7.86, 9.21], [5.9, 9.83, 9.21], [5.9, 7.86, 10.85], [3.93, 9.83, 11.74], [5.9, 7.86, 13.8], [3.93, 9.83, 14.65], [3.93, 7.86, 16.22], [5.9, 9.83, 16.22], [5.9, 7.86, 17.79], [3.93, 9.83, 18.64], [5.9, 7.86, 20.7], [3.94, 9.83, 21.55], [3.94, 7.86, 23.13], [5.9, 9.82, 23.13], [5.91, 7.87, 24.67], [3.91, 9.87, 25.58], [4.79, 6.53, 48.49], [4.58, 3.82, 49.3], [0.44, 6.85, 46.82], [3.07, 7.89, 46.75], [4.41, 6.82, 44.48], [4.42, 3.93, 44.48], [0.48, 6.82, 42.19], [3.11, 7.86, 42.19], [4.41, 6.82, 39.9], [4.42, 3.93, 39.9], [0.48, 6.82, 37.61], [3.11, 7.86, 37.61], [4.41, 6.82, 35.31], [4.42, 3.93, 35.31], [0.48, 6.82, 33.02], [3.11, 7.86, 33.02], [4.32, 6.82, 30.68], [4.42, 3.95, 30.74], [0.77, 6.59, 28.93], [3.2, 7.83, 28.28], [7.41, 10.47, 48.49], [7.2, 7.75, 49.3], [3.06, 10.78, 46.82], [5.69, 11.83, 46.75], [7.03, 10.75, 44.48], [7.04, 7.86, 44.48], [3.1, 10.75, 42.19], [5.73, 11.8, 42.19], [7.03, 10.75, 39.9], [7.04, 7.86, 39.9], [3.1, 10.75, 37.61], [5.73, 11.8, 37.61], [7.03, 10.75, 35.31], [7.04, 7.86, 35.31], [3.1, 10.75, 33.02], [5.73, 11.8, 33.02], [6.99, 10.77, 30.66], [6.95, 7.89, 30.76], [3.42, 10.55, 28.95], [5.86, 11.74, 28.24], [2.17, 2.6, 48.49], [1.96, 11.69, 49.3], [5.68, 2.92, 46.82], [0.45, 3.96, 46.75], [1.79, 2.89, 44.48], [1.8, 11.8, 44.48], [5.72, 2.89, 42.19], [0.48, 3.93, 42.19], [1.79, 2.89, 39.9], [1.8, 11.8, 39.9], [5.72, 2.89, 37.61], [0.48, 3.93, 37.61], [1.79, 2.89, 35.31], [1.8, 11.8, 35.31], [5.72, 2.89, 33.02], [0.48, 3.93, 33.02], [1.78, 2.9, 30.72], [1.74, 11.84, 30.78], [6.12, 2.68, 28.89], [0.77, 3.86, 28.27]], "largest_force_eV_per_A": 0.044}, "notes_on_the_results": {"warnings": ["r²SCAN inverts InSb's bands, at least with spin–orbit coupling, so its shifts are those of its p and s levels at Γ, which were told apart once beforehand. Its edges are less sure for that."]}, "run_times": ["structure search with the learned potential PET-MAD and D3 (168 atoms): 261 s on 16 vCPUs (AMD EPYC).", "r²SCAN+rVV10 potentials and edges of a bulk crystal in our DFT code, 2 runs (2 to 6 atoms): 4 to 5 s each on 16 vCPUs (AMD EPYC).", "HSE06 band edges of a bulk crystal in our DFT code (6 atoms): 16 s on 16 vCPUs (AMD EPYC).", "HSE06 band edges of a bulk crystal in our DFT code (2 atoms): 6 s on 16 vCPUs (AMD EPYC).", "r²SCAN+rVV10 relaxation of a slab in our DFT code, 3 runs (60 to 168 atoms): 54 to 586 s each on 16 vCPUs (AMD EPYC, Intel Xeon).", "r²SCAN+rVV10 single point of a slab in our DFT code, 3 runs (60 to 168 atoms): 33 to 655 s each on 16 vCPUs (AMD EPYC)."]}